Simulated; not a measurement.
{"formula": "KGaSi3O8", "space_group": "P-1", "property": "Bader charges", "method": {"name": "r²SCAN, with Bader's analysis of the density", "program": "our DFT code", "known_error": "In our tests on over 100 crystals, our DFT code's and VASP's mean charges of an element differed by 0.01 e in the median, and by about 0.3 e at most, in perchlorates, where our DFT code's match a calculation with all the electrons."}, "notes": ["Sites are numbered by element in the order of the structure's list, and are given only where an element's atoms differ by 0.05 e or more.", "A Bader charge is not an oxidation state: in a salt it's usually smaller, and in an alloy it also counts how the atoms share the space.", "Our own script averages the atoms' charges, and gives any maximum of the density on a bond between two like atoms of a non-metal or metalloid to those atoms.", "The remaining notes are on the crystal's structure and ground state.", "The gap in r²SCAN is typically 20 to 30% too narrow, by our tests."], "structure": {"cell": {"a": 7.299, "b": 7.658, "c": 8.026, "alpha": 113.03, "beta": 104.66, "gamma": 103.25}, "sites": [["K", "2i", 0.1384, 0.2907, 0.271], ["Ga", "2i", 0.2123, 0.8249, 0.2003], ["Si", "2i", 0.24, 0.1903, 0.8273], ["Si", "2i", 0.3338, 0.5933, 0.8318], ["Si", "2i", 0.355, 0.8167, 0.5892], ["O", "2i", 0.0289, 0.1353, 0.8554], ["O", "2i", 0.2052, 0.6747, 0.9571], ["O", "2i", 0.253, 0.7043, 0.3536], ["O", "2i", 0.2548, 0.9819, 0.6821], ["O", "2i", 0.2666, 0.3464, 0.7365], ["O", "2i", 0.2853, 0.6322, 0.6428], ["O", "2i", 0.4012, 0.0834, 0.3211], ["O", "2i", 0.4215, 0.2984, 0.0434]], "relaxed_in": "r²SCAN", "starting_structure": "a guess, made by putting other elements into another crystal's structure, and relaxing or resizing it with learned potentials"}, "values": {"mean_charges_e": {"K": 0.9, "Ga": 2.03, "Si": 3.35, "O": -1.62}, "charges_of_unlike_sites_e": {"O1": -1.55, "O2": -1.56, "O3": -1.53, "O4": -1.7, "O5": -1.69, "O6": -1.69, "O7": -1.55, "O8": -1.7}, "mean_basin_volumes_Å3": {"K": 20.5, "Ga": 8.8, "Si": 2.8, "O": 18.4}}, "ground_state": {"method": "r²SCAN", "program": "our DFT code", "energy_above_hull_meV_per_atom": 0, "magnetic_order": "none"}, "run_times": {"this_property": ["Our DFT code, r²SCAN single point with Bader charges (26 atoms, 120 k-points): 30 s on 16 vCPUs (Intel Xeon)."]}}